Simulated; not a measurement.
{"formula": "NaCmI4", "space_group": "P-1", "property": "Bader charges", "method": {"name": "r²SCAN+rVV10, with Bader's analysis of the density", "program": "our DFT code", "known_error": "In our tests on over 100 crystals, our DFT code's and VASP's mean charges of an element differed by 0.01 e in the median, and by about 0.3 e at most, in perchlorates, where our DFT code's match a calculation with all the electrons."}, "notes": ["A Bader charge is not an oxidation state: in a salt it's usually smaller, and in an alloy it also counts how the atoms share the space.", "Our own script averages the atoms' charges, and gives any maximum of the density on a bond between two like atoms of a non-metal or metalloid to those atoms.", "The values leave out spin–orbit coupling.", "The remaining notes are on the crystal's structure and ground state.", "Nearly all the compounds of Cm from which the hull is built are copies of like elements' compounds, so a missing competing phase is likelier than usual.", "The gap of a halide in r²SCAN+rVV10 is typically 25 to 35% too narrow, by our tests.", "With spin–orbit coupling a gap in r²SCAN+rVV10 is usually too narrow, so it needn't be nearer the real one than the gap without.", "r²SCAN+rVV10 can choose the wrong magnetic order, or give one to a crystal that really has none."], "caution": "The crystal's structure or ground state is in some doubt; see the notes after the results.", "structure": {"cell": {"a": 7.399, "b": 7.727, "c": 7.999, "alpha": 91.46, "beta": 87.79, "gamma": 80.71}, "sites": [["Na", "2i", 0.2249, 0.162, 0.0648], ["Cm", "2i", 0.2062, 0.6943, 0.44], ["I", "2i", 0.0596, 0.5139, 0.7582], ["I", "2i", 0.0999, 0.0119, 0.7115], ["I", "2i", 0.4049, 0.7653, 0.116], ["I", "2i", 0.4245, 0.2975, 0.3883]], "relaxed_in": "r²SCAN+rVV10", "starting_structure": "a guess, made by putting other elements into another crystal's structure, with its cell estimated from like compounds, by learned potentials and a fit to DFT's volumes"}, "values": {"mean_charges_e": {"Na": 0.88, "Cm": 1.81, "I": -0.67}, "mean_basin_volumes_Å3": {"Na": 10.7, "Cm": 21.6, "I": 48.3}}, "ground_state": {"method": "r²SCAN+rVV10", "program": "our DFT code", "energy_above_hull_meV_per_atom": 37, "magnetic_order": "antiferromagnetic"}, "notes_on_the_results": {"notes": ["The remaining notes are on the crystal's structure and ground state.", "The ground state's band edges weren't searched for again with spin–orbit coupling, so its gap with that may be too wide."]}, "run_times": {"this_property": ["Our DFT code, r²SCAN+rVV10 single point with Bader charges (24 atoms, 48 k-points, spin-polarised): 4.1 min on 16 vCPUs (Intel Xeon)."]}}